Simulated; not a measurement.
{"film": "amorphous InGaZnO₄ of low density (5.53 g/cm³)", "defect": "one added F", "series": "Added F atoms in amorphous InGaZnO₄ of low density (5.53 g/cm³), from site to site", "method": "Plane-wave PAW DFT in our DFT code, at the one k-point (¼, ¼, ¼) and at the film's own fixed lattice. r²SCAN found the structures, with the middle of a smooth cutoff at 330 eV in the searches and then at 540 eV. HSE06, DD-PBE0 and HISS are single points at those structures, at 510 eV. DD-PBE0 has 1/ε∞ = 0.292 of exact exchange, by the film's calculated ε∞, and HISS is a double range-separated hybrid. An even number of electrons was relaxed without spin, and then tested for a lower magnetic state in r²SCAN, but not in the hybrids. \"HSE06, relaxed\" is no single point, but has each structure converged again in HSE06. At each charge DFT relaxed starting structures about the site. Where a first round of those gave a form of the wanted sort, with an even number of electrons, a learned potential proposed more. The lowest form of that sort was taken, which needn't be the lowest in the cell. Where hops were searched, it then settled, step by step, into any lower minimum that it reaches with its charge kept, either over less than 0.2 eV or, if that minimum is no hop away, by a way no higher than its lowest hop. The film wasn't annealed about it. Only the ion F⁻ was searched, between the film's atoms or in the place of an O that it pushes out. The first starts lay within about 3.5 Å of the chosen O, and were followed wherever they relaxed to. A hop moves the defect by over 1.5 Å, or changes which anions are bonded to each other. It keeps its charge all the way, and in r²SCAN has a barrier back of at least 0.15 eV. Ways on which the charge leaves for a band weren't aimed at, and don't count. A move of under 2.5 Å counts only if the ion both loses a metal and gains one. Changing places with an O was hardly searched. A hop may only cross the void that it's in, and leaving that can take several times as much, so the lowest doesn't show how mobile it is. A hop's barrier is r²SCAN's highest saddle over the start, with no zero-point energy or correction for images. Where it has several, those within 0.1 eV of that one were tested too, and some lower ones, as where its prefactor is large. Its rate adds the waiting time over any of them that lengthens the wait by a quarter or more in some method. An untested one may still be the slowest. A rate is along that one way, and counts no time in any minimum but the start. A hop's end may fall further. A single hop may be undone, so these aren't the activation energies of diffusion. Climbing-image nudged elastic bands (NEBs) ran towards the likeliest neighbouring minima. A saddle was sought at each hump, and any that converged was relaxed down both sides, until saddles, or NEBs with no hump, joined the two ends, or a few rounds had run. The lowest hops found are given, with each sort of end in turn. Rates are from harmonic transition-state theory with quantum modes and no thermal expansion, times Skodje and Truhlar's tunnelling factor for a parabolic barrier. A prefactor is one saddle's rate divided by exp(−barrier/kT), so it includes the zero-point energy, which the barrier leaves out. Every method's rate has r²SCAN's prefactor, in which any other mode within 15 cm⁻¹ of zero counts as 15. The modes are the whole cell's, at the lower cutoff. Structures and charges are r²SCAN's. A way that was still unjoined after a few rounds of NEBs was dropped, unless those put it under every joined hop, in which case more were run. In, Ga and Zn count as bonded to O, F or N within 2.65, 2.35 and 2.5 Å, and to Cl within 0.35 more. Two anions are bonded within 2.1 Å, or 2.3 with Cl. A metal's count of O leaves out an added O₂. Its bond to O is broken or made if it passes that length by 0.15 Å on both sides.", "film's_making": "The film is modelled by 8 cubic, periodic and stoichiometric cells of 168 atoms, with no surface and no hydrogen of their own. A learned potential cooled each from a melt, at 10 K/ps from 1,900 to 700 K, in a swollen box that it then released, which left it less dense, with wider voids. r²SCAN relaxed the cells to zero pressure, though a cube keeps a shear stress of about 1 GPa, and aged them: it put a vacancy (neutral, and +2) or a proton at each O, or a hydride beside each metal atom, relaxed, undid that and relaxed again, and kept any form that was over 0.04 eV lower with no O–O or metal–metal bond. A wider search can still find lower ones. A sputtered or ALD film isn't made so, and its structure may differ.", "known_errors": "At 14 sites of seven such defects in two compositions, r²SCAN's search was repeated with about twice the starts and paths. Two, of F and Cl in an O's place, found lower starts and hadn't ended. Of the others' 14 lowest barriers, eight stayed within 0.05 eV, and six fell, by 3 to 23%, so a lower hop is often missed. Converged again in cells four times as large, in r²SCAN at the lower cutoff, 13 barriers moved by 0.06 eV (root mean square; 4% of their mean), and one of them by about 20%. Another, which moves 26 atoms, didn't converge there. At the same structures, 94 r²SCAN barriers, none of them O₂'s, differed in VASP by 0.05 eV (root mean square; 4% of their mean), and the oxide ion's by 9%. Against the RPA at the same structures, 131 barriers of F, Cl, N₂ and the oxide ion differed by 8% in r²SCAN, 4% in HSE06, 5% in DD-PBE0 and 14% in HISS (root mean squares, over their mean of 1.3 eV). These defects' prefactors weren't tested, and nor was the harmonic approximation.", "lab_check": "We know of no measured barrier or rate that is surely this defect's, so these values are unchecked.", "cell": {"atoms": "In24 Ga24 Zn24 O96", "side_Å": 13.13, "film's_density_g/cm³": 5.53}, "site": "cell 3, site 93, an O that was chosen at random, apart from its cell's others", "charges": [{"charge": "−1", "start": {"it_is": "a fluoride ion", "its_anions": [{"atom": "F", "its_metals_(and_how_many_O_each_has)": "Zn at 1.97 Å (4 O), In at 2.29 Å (4 O), Zn at 2.38 Å (4 O)", "Bader_charge_e": -0.79}]}, "search": "21 relaxations at neighbouring places, 19 NEBs and 18 saddles, some of which may be the same", "hops": [{"hop": "F moves to another place", "its_move_Å": 3.49, "its_metals": {"kept": "In", "lost": "Zn2", "gained": "Ga"}, "saddles_on_the_way": 1, "film's_change": {"furthest_move": "F by 3.49 Å", "move_over_0.5_Å": "1 F, 1 O and 1 Zn", "bonds_broken": "1 Ga–O", "bonds_made": "2 Zn–O"}, "saddle": {"its_unstable_mode_moves_most": "F", "its_anions": [{"atom": "F", "its_metals_(and_how_many_O_each_has)": "In at 2.02 Å (4 O)", "Bader_charge_e": -0.77}], "atoms_within_3.5_Å_of_the_moving_F_xyz": "F 0.00 0.00 0.00; In -1.49 -1.03 0.89; O -1.67 -1.67 -1.19; O -0.31 -1.12 2.61; O 2.13 -0.21 -1.95; O -1.61 1.37 -2.14; Zn -0.11 -2.75 -1.35; O -1.57 1.59 2.12; In -1.23 -0.51 -2.94; Zn -0.27 0.56 3.43", "imaginary_wavenumber_cm⁻¹": 49}, "end": {"it_is": "a fluoride ion", "its_anions": [{"atom": "F", "its_metals_(and_how_many_O_each_has)": "In at 2.07 Å (4 O), Ga at 2.26 Å (4 O)", "Bader_charge_e": -0.8}]}, "end_over_the_start_eV": {"r²SCAN": 0.38, "HSE06": 0.36, "DD-PBE0": 0.35, "HISS": 0.36, "HSE06, relaxed": 0.36}, "barrier_eV": {"r²SCAN": 0.68, "HSE06": 0.58, "DD-PBE0": 0.57, "HISS": 0.49, "HSE06, relaxed": 0.58}, "barrier's_range_across_methods": {"eV": 0.18, "percent_of_their_mean": 32}, "repeats": [{"method": "Exact exchange with RPA correlation in our DFT code, on r²SCAN's orbitals, with a screening cutoff of 200 eV and at the same k-point and structures. The program warns of so coarse a mesh, but in one InGaZnO₄ cell a 2×2×2 one moved a level and two barriers of vacancies or H by under 0.01 eV (about 1% of a barrier).", "barrier_eV": 0.72}], "zero-point_change_eV": 0.03, "rates": {"100 °C": {"prefactor_THz": 3.2, "log10_of_the_rate_per_second": {"r²SCAN": 3.4, "HSE06": 4.7, "DD-PBE0": 4.8, "HISS": 5.9, "HSE06, relaxed": 4.6}, "range_in_decades": 2.5}, "250 °C": {"prefactor_THz": 4.1, "log10_of_the_rate_per_second": {"r²SCAN": 6.1, "HSE06": 7.0, "DD-PBE0": 7.1, "HISS": 7.9, "HSE06, relaxed": 7.0}, "range_in_decades": 1.8}, "400 °C": {"prefactor_THz": 4.5, "log10_of_the_rate_per_second": {"r²SCAN": 7.6, "HSE06": 8.3, "DD-PBE0": 8.4, "HISS": 9.0, "HSE06, relaxed": 8.3}, "range_in_decades": 1.4}}}, {"hop": "F moves to another place", "its_move_Å": 4.85, "its_metals": {"kept": "none", "lost": "InZn2", "gained": "InZn2"}, "saddles_on_the_way": 2, "film's_change": {"furthest_move": "F by 4.85 Å", "move_over_0.5_Å": "1 F, 5 O, 1 Zn and 1 Ga", "bonds_broken": "1 In–O, 1 Ga–O and 1 Zn–O", "bonds_made": "2 In–O and 1 Zn–O"}, "saddle": {"its_unstable_mode_moves_most": "F", "its_anions": [{"atom": "F", "its_metals_(and_how_many_O_each_has)": "Zn at 1.94 Å (3 O), Zn at 2.41 Å (3 O)", "Bader_charge_e": -0.8}], "atoms_within_3.5_Å_of_the_moving_F_xyz": "F 0.00 0.00 0.00; Zn -0.85 -1.63 0.60; Zn -2.00 0.85 1.04; Zn 2.43 -0.93 -0.44; O -2.57 -0.74 0.30; O 2.61 0.75 0.51; O -0.16 -1.58 2.41; O -0.49 -3.22 -0.40; O -1.58 2.65 1.18; O 2.07 -2.54 0.55; O 1.03 1.51 2.85; Zn -0.21 0.18 3.41", "imaginary_wavenumber_cm⁻¹": 137}, "end": {"it_is": "a fluoride ion", "its_anions": [{"atom": "F", "its_metals_(and_how_many_O_each_has)": "Zn at 2.12 Å (4 O), In at 2.13 Å (4 O), Zn at 2.14 Å (3 O)", "Bader_charge_e": -0.78}]}, "end_over_the_start_eV": {"r²SCAN": 0.35, "HSE06": 0.44, "DD-PBE0": 0.46, "HISS": 0.53, "HSE06, relaxed": 0.44}, "barrier_eV": {"r²SCAN": 1.04, "HSE06": 1.02, "DD-PBE0": 1.06, "HISS": 1.12, "HSE06, relaxed": 1.0}, "barrier's_range_across_methods": {"eV": 0.12, "percent_of_their_mean": 11}, "zero-point_change_eV": -0.02, "rates": {"100 °C": {"prefactor_THz": 62.0, "log10_of_the_rate_per_second": {"r²SCAN": -0.2, "HSE06": 0.1, "DD-PBE0": -0.6, "HISS": -1.3, "HSE06, relaxed": 0.3}, "range_in_decades": 1.6}, "250 °C": {"prefactor_THz": 60.0, "log10_of_the_rate_per_second": {"r²SCAN": 3.8, "HSE06": 4.0, "DD-PBE0": 3.5, "HISS": 3.0, "HSE06, relaxed": 4.1}, "range_in_decades": 1.1}, "400 °C": {"prefactor_THz": 59.0, "log10_of_the_rate_per_second": {"r²SCAN": 6.0, "HSE06": 6.2, "DD-PBE0": 5.8, "HISS": 5.4, "HSE06, relaxed": 6.3}, "range_in_decades": 0.9}}}], "barriers_of_the_other_hops_that_were_found,_in_r²SCAN_at_the_lower_cutoff_eV": [1.03, 1.17, 1.36, 2.4]}], "note_on_the_runs": "A run of rough relaxations has up to four, with the time of all and the steps of the longest.", "run_times": ["rough r²SCAN relaxations of a search, in our DFT code, 6 runs (169 atoms): 222 to 1,457 s each on 4 vCPUs (AMD EPYC, Intel Xeon).", "rough r²SCAN bands, with their saddles and descents, in our DFT code, 19 runs (169 atoms): 352 to 7,482 s each on 4 vCPUs (AMD EPYC, AMD EPYC 9755, Intel Xeon).", "r²SCAN saddle search and single point, in our DFT code, 2 runs (169 atoms): 189 to 245 s each on 8 vCPUs (AMD EPYC).", "single points in HSE06, DD-PBE0, HISS, with the search for lower states, in our DFT code, 4 runs (169 atoms): 39 to 53 s each on one H100.", "HSE06 saddle search and single point, in our DFT code, 2 runs (169 atoms): 33 to 43 s each on one H100.", "r²SCAN relaxation and single point, in our DFT code, 2 runs (169 atoms): 193 to 194 s each on 8 vCPUs (AMD EPYC).", "HSE06 relaxation and single point, in our DFT code, 2 runs (169 atoms): 30 to 38 s each on one H100.", "the whole cell's rough r²SCAN force constants, by finite differences, in our DFT code, 3 runs (169 atoms): 220 to 246 s each on one H100.", "single point with r²SCAN, then the RPA, in our DFT code, 2 runs (169 atoms): 293 to 311 s each on one H100."]}